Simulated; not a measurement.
{"formula": "Cs2Sc7CCl18", "space_group": "R-3", "property": "magnetic ground state among collinear orders", "method": {"name": "r²SCAN+rVV10", "program": "dft", "known_error": "On oxides and halides that come out as metals without a U in our tests, it told rightly whether a magnet has a net moment or is an antiferromagnet in 25 of 44, and gave moments to 32 of 38 that have no magnetic order. Its competing phases and elements may have used any of our builds. Put on one zero, their energies agreed within 0.13 meV per atom in nine of ten, but about one magnetic run in fifty ended in another state."}, "notes": ["The moments are spins alone, and a site's is that within a sphere whose radius is about 0.4 of its atom's shortest bond.", "A label such as Sc2 counts that element's sites, in the structure's order.", "The polarisation is averaged over about 0.1 eV.", "Without a U, r²SCAN+rVV10 can turn an insulating oxide or halide with moments into a metal.", "r²SCAN+rVV10 can give a metal moments that are too large, or that the real one lacks, and can choose the wrong order."], "caution": "Some of these results are doubtful; see the notes after them.", "structure": {"cell": {"a": 9.481, "c": 26.078}, "sites": [["Cs", "6c", 0, 0, 0.277], ["Sc", "3a", 0, 0, 0], ["Sc", "18f", 0.0547, 0.2277, 0.5517], ["C", "3b", 0, 0, 0.5], ["Cl", "18f", 0.0324, 0.2304, 0.9447], ["Cl", "18f", 0.0439, 0.2463, 0.1679], ["Cl", "18f", 0.0553, 0.2358, 0.3897]], "relaxed_in": "r²SCAN+rVV10", "starting_structure": "a guess, made by putting other elements into another crystal's structure, and relaxing or resizing it with learned potentials"}, "values": {"magnetic_order": "ferromagnetic", "kind_of_order_is_decided_in_this_method": false, "net_moment_μB_per_formula_unit": 1.0, "magnetisation_T": 0.017, "site_moments_μB": {"Sc2": 0.1, "C": -0.04}, "spin_polarisation_at_fermi_level_percent": 99, "whole_band_gap_of_the_insulating_spin_eV": 2.88, "list_of_orders": [{"order": "parallel spins", "energy_meV_per_magnetic_atom": 0}, {"order": "no moments", "energy_meV_per_magnetic_atom": 9.2}]}, "ground_state": {"method": "r²SCAN+rVV10", "program": "dft", "energy_above_hull_meV_per_atom": 0}, "notes_on_the_results": {"notes": ["By their coarse meshes of k-points, the list's energies can be several meV off.", "The magnetic order is undecided, since a rougher run with opposed spins, which are slight within the atomic spheres, ended near or below parallel spins and wasn't followed up. The values are for the lowest of the other states.", "No state is clearly lower than this one, of those found from eight collinear starts. The list's distances and energies, per magnetic atom, are from rougher runs with fewer k-points, on the structure relaxed from parallel spins. With the full k-points, and relaxed only where that promised a gain, the best other state lies 9.2 meV per magnetic atom higher. One rougher run, whose opposed spins are slight within the atomic spheres, ended 1.9 meV per magnetic atom below parallel spins, and isn't counted among the other states. So parallel spins may lead by less or not at all. The atoms that count as magnetic here are 6/7 of the Sc.", "The ground state's Fermi level lies less than 0.1 eV above a gap of about 2.6 eV, with 1 electron between them for every 28 atoms. A functional without exact exchange, or a high symmetry, can spread out a carrier that the real crystal traps. It is a half-metal, with its gap in the minority spin."]}}